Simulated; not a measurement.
{"formula": "GdCmV2O8", "space_group": "I-4m2", "property": "orbital make-up of the electronic states", "method": {"name": "r²SCAN, with Löwdin's projections of the states", "program": "our DFT code", "known_error": "In our tests on 61 crystals, our DFT code and VASP agreed within 0.05 eV on a centre and 1 point on a share nine times in ten, but another choice of orbitals often changes a share by 10 to 60% of itself, and typically moves a centre by 0.1 eV, or by 0.3 for an early metal's d and 0.7 for a metal's p."}, "notes": ["Our DFT code projects the states on free atoms' orbitals, made orthogonal by Löwdin's method, and our own script averages over energy, so counts and shares are approximate.", "A shell's centre is the mean energy of the middle 80% of its filled states, over all its element's atoms, and its marks are the means around their 10% and 90% points. Its count includes its share of the bonds, so a formally empty shell has one too.", "What a shell has below the lowest energy that is counted, as in the 2s bands of N, O and F, is left out, so its count can be short.", "r²SCAN puts Gd's filled 4f states about 3 eV too high, and its empty ones too low.", "Energies are from the valence-band top, and states are counted down to −12 eV. A shell may have gaps between its marks, so its centre is a mean and needn't be a level. Weight in a distant band can pull a mark far out, and the centre too.", "In reality the 5f states of Cm are much changed by spin–orbit coupling and by correlation, which are left out, so their figures are only a rough guide.", "The shares of the highest filled and the lowest empty state are means over any states that are degenerate with them. Those within 0.3 eV can differ, since a flatter band nearby can outweigh that state.", "The rest of the states lies in shells that aren't named, such as most elements' outer s, or in no orbital, as between the atoms. Most metals' empty p shells aren't projected on, so their neighbours' counts and shares take in part of that weight.", "The d shells of Gd and Cm are wide enough to take in part of the neighbours' states, so their weight in the filled states can be too high.", "These states are calculated without spin–orbit coupling, which would split Gd 4f.", "The remaining notes are on the crystal's structure and ground state.", "Nearly all the compounds of Cm from which the hull is built are copies of like elements' compounds, so a missing competing phase is likelier than usual.", "The gap in r²SCAN is typically 20 to 30% too narrow, by our tests.", "With spin–orbit coupling a gap in r²SCAN is usually too narrow, so it needn't be nearer the real one than the gap without.", "r²SCAN can choose the wrong magnetic order, or give one to a crystal that really has none."], "values": {"filled_shells": {"Gd 5d": {"electrons_per_atom": 1.1, "centre_eV": -3.28, "lower_mark_eV": -4.4, "upper_mark_eV": -1.8}, "Gd 4f": {"electrons_per_atom": 7.1, "centre_eV": -2.78, "lower_mark_eV": -3.3, "upper_mark_eV": -2.2}, "Cm 6d": {"electrons_per_atom": 1.1, "centre_eV": -3.31, "lower_mark_eV": -4.4, "upper_mark_eV": -1.6}, "Cm 5f": {"electrons_per_atom": 7.1, "centre_eV": -0.44, "lower_mark_eV": -2.1, "upper_mark_eV": -0.1}, "V 3d": {"electrons_per_atom": 2.9, "centre_eV": -3.73, "lower_mark_eV": -4.5, "upper_mark_eV": -2.5}, "O 2p": {"electrons_per_atom": 4.8, "centre_eV": -2.7, "lower_mark_eV": -4.3, "upper_mark_eV": -1.2}}, "shares_within_0.3_eV_of_the_valence_band_top_percent": {"Cm 5f": 77, "O 2p": 20, "V 3d": 1, "Cm 6d": 1, "the rest": 1}, "shares_within_0.3_eV_of_the_conduction_band_bottom_percent": {"V 3d": 68, "O 2p": 12, "Gd 5d": 9, "Cm 6d": 8, "Cm 5f": 1, "the rest": 1}, "shares_of_the_highest_filled_state_percent": {"Cm 5f": 67, "O 2p": 31, "Cm 6d": 1, "the rest": 1}, "shares_of_the_lowest_empty_state_percent": {"V 3d": 70, "Cm 6d": 12, "Gd 5d": 9, "O 2p": 8}}, "structure": {"cell": {"a": 7.259, "c": 6.375}, "sites": [["Gd", "2a", 0, 0, 0], ["Cm", "2c", 0, 0.5, 0.25], ["V", "2b", 0, 0, 0.5], ["V", "2d", 0, 0.5, 0.75], ["O", "8i", 0.1804, 0, 0.6722], ["O", "8i", 0.3169, 0, 0.0811]], "relaxed_in": "r²SCAN", "starting_structure": "a guess, made by putting other elements into another crystal's structure, with its cell estimated from like compounds, by learned potentials and a fit to DFT's volumes"}, "ground_state": {"method": "r²SCAN", "program": "our DFT code", "energy_above_hull_meV_per_atom": 1, "magnetic_order": "ferrimagnetic"}, "run_times": {"this_property": ["Our DFT code, r²SCAN single point with density of states (12 atoms, 6×6×6 k-mesh, 12×12×12 k-mesh for the density of states, spin-polarised): 76 s on 16 vCPUs (Intel Xeon)."]}}